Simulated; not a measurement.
{"formula": "MgCd3O4", "space_group": "Cmmm", "property": "Seebeck coefficient against doping and temperature", "of": {"carriers": "holes"}, "method": {"name": "Boltzmann equation at a constant relaxation time, on r²SCAN's bands with spin–orbit coupling", "program": "The DFT code and BoltzTraP2 26.3.1", "known_error": "In our tests on 18 doped crystals with gaps under 1 eV in r²SCAN, it missed 76 measured coefficients by 24 μV/K in the median, and nine in ten by under 100."}, "notes": ["BoltzTraP2 interpolated the bands from 588 k-points that symmetry leaves distinct, and misses further points near the edges by about 1 meV.", "The undoped values hang on the gap, and the coefficient above all on the assumption that electrons and holes have the same relaxation time. At 300 K they hold only for a perfect crystal, since a real one's defects can outnumber so few carriers. At 300 K the coefficient can be tens of μV/K off, since the sums count no state over 18 kT from the Fermi level.", "Each mass is that of one parabolic band with as many holes and the same conductivity or Seebeck coefficient. Those are of the holes alone, and count the undoped crystal's own among them.", "The values without an axis are for grains of all orientations side by side.", "While one sign of carrier conducts, the coefficient depends on how the relaxation time changes with energy, and not on its length. The second set of values has scattering in proportion to the density of states, which in doped crystals missed measurements by more, nearly always falling short, and sometimes had the wrong sign.", "Doping only moves the Fermi level in the static crystal's bands, which is crude at 10²¹ per cm³. Phonon drag and polarons are left out, and whether the crystal can be so doped or so heated isn't calculated.", "The remaining notes are on the crystal's structure and ground state.", "The gap of an oxide of Zn, Cd, In or tetravalent Sn in r²SCAN is often half the real one."], "caution": "Some of these results are doubtful; see the notes after them.", "values": {"net_doping_per_cm3": [1e+18, 1e+19, 1e+20, 1e+21], "seebeck_coefficient_microvolt_per_K": {"300 K": [670, 473, 286, 131], "600 K": [313, 569, 382, 192], "900 K": [-87, 260, 416, 228]}, "seebeck_coefficient_with_scattering_by_density_of_states_microvolt_per_K": {"300 K": [542, 347, 174, 88], "600 K": [-466, 57, 304, 158], "900 K": [-268, -326, 25, 198]}, "seebeck_coefficient_by_axis_microvolt_per_K": {"a": {"300 K": [708, 511, 321, 149], "600 K": [260, 589, 402, 205], "900 K": [-108, 237, 428, 237]}, "b": {"300 K": [641, 444, 257, 109], "600 K": [378, 546, 357, 174], "900 K": [-55, 290, 399, 213]}, "c": {"300 K": [707, 510, 320, 147], "600 K": [276, 588, 400, 204], "900 K": [-100, 248, 427, 236]}}, "conductivity_over_relaxation_time_1e18_per_ohm_m_s": {"300 K": [0.032, 0.32, 3.2, 31], "600 K": [0.054, 0.31, 3.1, 30], "900 K": [0.57, 0.52, 3.0, 29]}, "conductivity_over_relaxation_time_by_axis_1e18_per_ohm_m_s": {"a": {"300 K": [0.021, 0.21, 2.2, 26], "600 K": [0.048, 0.26, 2.6, 27], "900 K": [0.56, 0.49, 2.7, 27]}, "b": {"300 K": [0.055, 0.55, 5.2, 41], "600 K": [0.066, 0.42, 4.1, 37], "900 K": [0.6, 0.59, 3.6, 34]}, "c": {"300 K": [0.022, 0.22, 2.3, 27], "600 K": [0.048, 0.26, 2.6, 28], "900 K": [0.55, 0.49, 2.7, 28]}}, "undoped_seebeck_coefficient_microvolt_per_K": {"300 K": -498, "600 K": -207, "900 K": -120}, "undoped_seebeck_coefficient_with_scattering_by_density_of_states_microvolt_per_K": {"300 K": -833, "600 K": -399, "900 K": -258}, "undoped_seebeck_coefficient_by_axis_microvolt_per_K": {"a": {"300 K": -627, "600 K": -244, "900 K": -138}, "b": {"300 K": -296, "600 K": -148, "900 K": -92}, "c": {"300 K": -610, "600 K": -235, "900 K": -131}}, "undoped_conductivity_over_relaxation_time_1e18_per_ohm_m_s": {"300 K": 0.00014, "600 K": 0.065, "900 K": 0.61}, "undoped_conductivity_over_relaxation_time_by_axis_1e18_per_ohm_m_s": {"a": {"300 K": 0.00013, "600 K": 0.064, "900 K": 0.61}, "b": {"300 K": 0.00016, "600 K": 0.069, "900 K": 0.63}, "c": {"300 K": 0.00013, "600 K": 0.062, "900 K": 0.59}}, "undoped_carriers_of_each_sign_per_cm3": {"300 K": 820000000000000.0, "600 K": 3.9e+17, "900 K": 3.9e+18}, "fermi_level_below_the_valence_band_top_eV": {"300 K": [-0.12, -0.06, 0.01, 0.1], "600 K": [-0.31, -0.19, -0.07, 0.07], "900 K": [-0.41, -0.34, -0.17, 0.03]}, "conductivity_mass_in_electron_masses": {"300 K": [0.87, 0.87, 0.88, 0.9], "600 K": [0.91, 0.91, 0.91, 0.93], "900 K": [0.94, 0.94, 0.94, 0.96]}, "seebeck_mass_in_electron_masses": {"300 K": [3.9, 4.0, 4.2, 5.1], "600 K": [4.5, 4.5, 4.5, 4.5], "900 K": [4.2, 4.2, 4.2, 4.0]}, "highest_power_factor_over_relaxation_time_1e10_W_per_m_K2_s": {"300 K": 54, "600 K": 110, "900 K": 150}, "doping_at_that_power_factor_per_cm3": {"300 K": 1e+21, "600 K": 1e+21, "900 K": 1e+21}, "seebeck_coefficient_at_that_power_factor_microvolt_per_K": {"300 K": 131, "600 K": 192, "900 K": 228}, "gap_of_these_bands_eV": 0.5}, "structure": {"cell": {"a": 6.524, "b": 9.219, "c": 3.245}, "sites": [["Mg", "2a", 0, 0, 0], ["Cd", "2b", 0.5, 0, 0], ["Cd", "4f", 0.25, 0.25, 0.5], ["O", "4h", 0.2318, 0, 0.5], ["O", "4i", 0, 0.237, 0]], "relaxed_in": "r²SCAN", "starting_structure": "a guess, made by putting other elements into another crystal's structure, and relaxing or resizing it with learned potentials"}, "ground_state": {"method": "r²SCAN", "program": "dft", "energy_above_hull_meV_per_atom": 61, "magnetic_order": "none"}, "notes_on_the_results": {"notes": ["The undoped crystal's own electrons and holes change the coefficient by 10 μV/K or more up to 10¹⁸ per cm³ at 600 K and up to 10¹⁹ at 900 K, and the second set's often at heavier doping and lower temperature too. Those values, of which some even have their sign reversed, hang on the gap, and on giving electrons and holes the same relaxation time. r²SCAN usually makes a gap too narrow. HSE06 gives these bands a gap of 1.33 eV.", "The bands have a gap of 0.50 eV, against a gap of 0.51 eV without spin–orbit coupling.", "Within 0.3 eV of their top, the valence bands have maxima at Γ (one valley), at the zone-boundary point k = (0, 1, 0.5) (one valley, 0.01 eV lower), at Γ (one valley, 0.08 eV lower) and at the zone-boundary point k = (0, 1, 0.5) (one valley, 0.09 eV lower). Here k is in the reciprocal axes of the conventional cell. Valleys with a barrier of under 15 meV between them count as one.", "The highest power factor is sought among the dopings of 10¹⁷ to 10²¹ per cm³ that give the coefficient the carriers' own sign, and leave the Fermi level within 0.5 eV of the gap. At 300, 600 and 900 K it is still rising at one of those limits.", "The remaining notes are on the crystal's structure and ground state.", "Learned potentials relaxed some other structures of this formula and put them higher, and DFT didn't calculate them, so one may still be lower."]}, "run_times": {"this_property": ["r²SCAN+SOC single point with band energies, 4 runs (8 atoms, 225 k-points): from 8 s (bands at 4 k-points) to 37 s (bands at 284 k-points) on 16 vCPUs, summing to 74 s.", "BoltzTraP2, band interpolation and Boltzmann transport (8 atoms, 5 bands, 588 irreducible k-points): 29 s on 4 vCPUs (AMD EPYC).", "BoltzTraP2, band interpolation and search for valleys (8 atoms, 5 bands, 588 irreducible k-points): 26 s on 4 vCPUs (AMD EPYC).", "Together these used 23 vCPU-minutes."]}}